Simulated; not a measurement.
{"material": "amorphous Sb₁₂Si₉Se₇₉", "family": "chalcogenide glasses", "design": {"Ge": 0, "As": 0, "Sb": 12, "Si": 9, "Ga": 0, "chalcogens": {"Se": 100}}, "nominal_atomic_percent": {"Sb": 12, "Si": 9, "Se": 79.0}, "method": "One small cell of this glass. Two learned potentials were used, both NEPs fitted to r²SCAN-D3. The second is the first, fitted further with 1,739 structures of Sb with S, Se or Te. The second quenched this cell from the melt, at the density of its own larger glasses. The first's quench, which is also among the runs, only gave the glass's own record its density. r²SCAN-D3 in the DFT code relaxed the atoms without spin, with the volume held, and HSE06 was run on the result. A gap lies between a cell's highest filled and lowest empty levels at Γ. The gap without tail states leaves about four orbitals per hundred atoms out of each band. The formation energy is from the elements' crystals, with no correction. The quench is many orders of magnitude faster than any real melt's, and the glass has no hydrogen or pores, so a deposited film may be denser or lighter. This composition may crystallise or unmix when it is really melted. The potentials' structures are approximate, which can leave the gaps a little too narrow, and the second's haven't been compared with measurements. No glass with Sb and without Ge was compared with measurements.", "check_against_measurements": "None of these values has been checked against measurements.", "atoms_in_the_cell": {"Sb": 10, "Se": 64, "Si": 7}, "shows_crystalline_order": false, "formation_energy_ev_per_atom": -0.116, "r2scan_gap_ev": null, "r2scan_gap_without_tail_states_ev": 1.725, "hse06_gap_ev": null, "hse06_gap_without_tail_states_ev": 2.26, "relaxation": {"converged": true, "largest_force_left_ev_per_angstrom": 0.038}, "structure_from_the_learned_potential": {"cubic_cell_side_angstrom": 13.676, "positions_angstrom": {"Sb": [[12.022, 0.615, 0.923], [10.873, 13.574, 6.023], [13.364, 5.923, 7.377], [0.263, 9.3, 2.342], [1.809, 1.611, 2.145], [12.753, 2.58, 11.162], [8.375, 7.886, 6.445], [8.551, 10.455, 9.231], [4.315, 12.952, 12.288], [4.063, 4.75, 1.861]], "Se": [[7.465, 10.227, 5.706], [10.798, 7.538, 9.365], [6.37, 1.063, 9.608], [9.713, 1.115, 8.227], [6.304, 4.887, 8.308], [4.201, 10.206, 7.508], [0.126, 0.553, 8.411], [8.072, 11.983, 7.177], [8.961, 11.161, 12.771], [10.284, 10.914, 3.399], [7.277, 1.87, 11.628], [11.857, 9.603, 0.758], [7.686, 5.241, 11.574], [1.571, 11.413, 1.482], [2.155, 12.35, 5.123], [1.424, 10.675, 11.948], [5.854, 7.097, 8.909], [9.869, 0.894, 2.526], [3.78, 9.463, 3.857], [9.35, 12.35, 10.793], [12.488, 12.393, 7.747], [1.356, 9.823, 9.781], [5.723, 1.788, 4.609], [10.186, 4.212, 3.058], [4.828, 6.366, 13.603], [6.763, 10.309, 12.938], [0.919, 0.557, 12.488], [12.974, 5.298, 4.874], [10.273, 7.915, 11.64], [3.6, 1.914, 5.596], [2.746, 11.476, 8.843], [10.784, 1.84, 12.672], [6.441, 7.322, 4.823], [13.544, 4.593, 12.635], [12.468, 1.797, 5.199], [12.426, 8.376, 12.509], [0.943, 3.703, 7.805], [6.779, 5.007, 4.456], [12.259, 12.006, 3.898], [8.255, 6.89, 1.351], [13.184, 2.759, 1.823], [5.589, 11.011, 11.024], [6.46, 0.435, 13.273], [1.615, 7.663, 0.793], [7.13, 3.535, 1.084], [13.42, 12.334, 11.764], [10.978, 4.232, 9.948], [4.109, 4.089, 8.477], [4.751, 12.793, 2.35], [5.92, 13.15, 4.364], [2.332, 3.29, 4.172], [1.967, 7.051, 6.806], [7.202, 7.412, 10.821], [2.601, 6.427, 10.767], [3.18, 2.844, 0.335], [1.747, 5.899, 2.346], [0.856, 9.052, 6.205], [0.328, 5.923, 10.734], [10.948, 9.712, 8.438], [10.299, 7.639, 4.711], [8.929, 12.461, 2.24], [9.593, 4.456, 6.699], [3.58, 4.286, 10.747], [4.14, 0.778, 10.157]], "Si": [[8.095, 4.976, 2.574], [12.91, 2.341, 7.311], [2.754, 10.244, 5.74], [10.706, 5.415, 4.954], [3.041, 11.523, 3.199], [10.84, 3.036, 8.055], [6.928, 5.571, 0.033]]}}, "structure_relaxed_by_dft": {"cubic_cell_side_angstrom": 13.676, "positions_angstrom": {"Sb": [[12.339, 0.699, 0.929], [10.394, 0.022, 5.801], [13.438, 5.922, 7.426], [0.527, 9.333, 2.393], [2.015, 1.613, 2.046], [12.604, 2.677, 11.129], [8.659, 8.158, 6.267], [8.497, 10.292, 9.256], [4.354, 13.115, 12.429], [4.173, 4.804, 2.114]], "Se": [[7.831, 10.392, 5.257], [10.738, 7.344, 10.057], [5.906, 0.859, 9.371], [9.032, 1.542, 7.517], [6.138, 4.577, 8.281], [4.435, 9.931, 7.426], [12.974, 0.445, 8.745], [8.163, 11.871, 7.071], [8.842, 10.529, 12.219], [10.559, 10.675, 2.691], [6.87, 2.056, 11.091], [12.2, 9.714, 0.617], [7.532, 5.871, 11.658], [1.707, 11.463, 1.447], [2.336, 12.182, 5.141], [1.281, 10.543, 11.745], [6.272, 6.9, 8.485], [10.074, 0.784, 2.477], [3.749, 9.273, 3.734], [8.842, 12.358, 10.744], [11.94, 12.399, 7.497], [1.222, 10.23, 9.426], [5.95, 1.874, 4.242], [10.379, 4.209, 3.092], [4.818, 6.653, 0.357], [6.593, 10.358, 13.103], [0.963, 0.616, 12.515], [13.205, 5.354, 4.885], [10.203, 7.281, 12.375], [4.054, 2.32, 5.534], [3.123, 11.442, 8.678], [10.866, 1.823, 12.814], [6.555, 7.314, 4.972], [13.358, 4.887, 12.482], [12.391, 1.657, 5.203], [12.205, 7.398, 13.641], [0.678, 3.542, 8.017], [7.123, 5.084, 4.569], [12.083, 11.558, 4.072], [8.352, 7.189, 1.55], [13.46, 2.889, 1.753], [5.214, 10.833, 11.288], [6.709, 0.475, 12.858], [1.606, 7.575, 0.812], [7.428, 3.857, 1.004], [13.451, 12.312, 12.033], [10.423, 3.884, 10.122], [3.842, 4.12, 8.396], [4.959, 12.602, 2.276], [6.12, 13.23, 4.238], [2.325, 3.196, 4.171], [2.123, 6.995, 7.127], [5.908, 7.355, 10.764], [2.691, 6.38, 11.097], [3.482, 2.937, 0.396], [1.855, 5.943, 2.505], [1.0, 8.976, 6.329], [0.373, 6.317, 10.732], [11.039, 9.561, 9.303], [10.473, 7.699, 4.471], [9.381, 12.51, 1.493], [10.025, 5.196, 6.955], [3.363, 4.185, 10.709], [3.719, 0.794, 10.322]], "Si": [[8.379, 5.182, 2.626], [12.6, 2.267, 7.347], [2.92, 10.055, 5.725], [10.969, 5.508, 4.891], [3.196, 11.433, 3.156], [10.546, 3.153, 7.988], [6.942, 5.946, 0.19]]}}, "notes_on_the_results": {"why_null": "Values of r2scan_gap_ev and hse06_gap_ev that aren't known to be sound are left out."}, "run_times": ["the first learned potential's quench at 0.5 K/ps in LAMMPS, 4 melts to a run, 4 runs (400 atoms): 4,463 to 4,490 s each on 4 vCPUs (AMD EPYC).", "the second learned potential's quench at 0.5 K/ps in LAMMPS, 16 melts to a run: 6,368 s on 16 vCPUs (AMD EPYC).", "the second learned potential's quench of small cells in LAMMPS, 6 cells to a run: 133 s on 8 vCPUs (AMD EPYC).", "r²SCAN-D3 relaxation of the atoms in the DFT code, 6 cells to a run: 327 s on 16 vCPUs (AMD EPYC).", "HSE06 single point, 6 cells to a run: 608 s on 16 vCPUs (Intel Xeon).", "r²SCAN-D3 single point, 6 cells to a run: 48 s on 16 vCPUs (AMD EPYC)."]}